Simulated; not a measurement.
{"material": "I-42d MgGeAs₂(001) on C2/m Ga₂O₃(100)", "family": "junctions of semiconductors and insulators", "design": {"substrate": "Ga2O3", "film": "MgGeAs2", "fit": 1}, "method": "One abrupt interface between two stoichiometric slabs in vacuum, at 0 K, with the film strained to the substrate. Indices are on the axes of each space group's standard setting. Each crystal was relaxed beforehand in r²SCAN+rVV10 in VASP. The learned potential PET-MAD ranked its faces and endings, and with D3 chose the arrangement, and but for magnetic metals and some other magnets set the film's thinning and inner displacements and each slab's far face, which DFT holds as they are. r²SCAN+rVV10 in our DFT code (PAW, 480 eV, dipole correction) relaxed up to 6 Å on each side of the interface, and the same atoms of each slab alone, for up to three pairs of endings. The values are those of the pair with the highest work of separation less the cost of its two cuts, which is the potential's less what the bare slabs gain in DFT. Band edges are those of the unstrained bulk crystals in HSE06, plus any spin–orbit shift from r²SCAN in VASP, lined up by the atoms' potentials in each slab's middle, and followed to the interface along any field there.", "check_against_measurements": {"summary": "The valence offsets were compared with published measurements on 103 pairs, whatever face was measured, and the conduction offsets on 40, many of them derived from measured gaps. They were 0.91 and 0.93 eV off (root mean square). Half of the valence offsets were within 0.38 eV, but 19 missed by over 1 eV, and the worst by 3.9 eV. Sorted afterwards, those with a face that is said to be made neutral by a partly filled plane, or with a warning of a field, did no better than predicting no change, and those with a gap of over 6 eV were about 1.2 eV off. The work and the dipole are unchecked. About a fifth of the library was added after this comparison: most of its magnets, ordered alloys and semimetals, every crystal of over 24 atoms, and those with Pr, Nd or a noble gas.", "properties": {"valence offset": {"bar": "missed, with a mean error in a change of 0.92 eV, against a bar of 0.35 and 1.76 for predicting no change", "least_change_taken_as_resolved": "0.95 eV"}, "conduction offset": {"bar": "missed, with a mean error in a change of 0.70 eV, against a bar of 0.35 and 1.42 for predicting no change", "least_change_taken_as_resolved": "0.95 eV"}}}, "known_limit": "Our DFT code often warns that a k-mesh, which is shifted off Γ, lacks the crystal's symmetry. For 107 bulk crystals with that warning, the HSE06 gaps were within 0.1 eV of VASP's. Its effect on the slabs is untested.", "warnings": ["Nothing tests how far the two crystals would react in time, or whether this interface could be grown. Other faces, endings or oxygen contents can give very different values."], "caution": "Some of these results are doubtful; see the notes after them.", "substrate": {"formula": "Ga2O3", "space_group": "C2/m", "lattice_lengths_A": [12.235, 3.04, 5.807], "face": "(100)", "cells_in_the_ending": 1, "outer_planes_before_relaxing": "GaO₂, Ga at 1.0 Å, O₂ at 2.1 Å", "on_the_relaxed_bare_face": "each element's outermost atom lies at a depth of 0.0 Å for O and 0.3 Å for Ga", "hse06_gap_eV": 4.17, "r2scan_rvv10_gap_without_spin_orbit_coupling_eV": 2.97, "spin_orbit_coupling_included": true, "bare_ionisation_energy_eV": 8.14, "bare_electron_affinity_eV": 3.97}, "film": {"formula": "MgGeAs2", "space_group": "I-42d", "lattice_lengths_A": [5.944, 5.944, 11.071], "face": "(001)", "cells_in_the_ending": 1, "outer_planes_before_relaxing": "As, MgGe at 1.4 Å, As₂ at 2.8 Å (the cut goes through a plane of As₂, and leaves it partly filled, with As)", "on_the_relaxed_bare_face": "each element's outermost atom lies at a depth of 0.0 Å for As, 0.7 Å for Mg and 1.0 Å for Ge", "note": "The lattice lengths are the unstrained crystal's, and the bare levels the strained film's.", "hse06_gap_eV": 1.51, "r2scan_rvv10_gap_without_spin_orbit_coupling_eV": 1.25, "spin_orbit_coupling_included": true, "bare_ionisation_energy_eV": 4.85, "bare_electron_affinity_eV": 3.34}, "fit": "1 cell of MgGeAs₂(001) on 2 of Ga₂O₃(100), with [100] along [001], in 35.3 Å² and 112 atoms; the film is strained by +2.3% and −2.3% in the plane and +0.2% along its normal", "values": {"valence_offset_eV": 2.96, "conduction_offset_eV": 0.31, "work_of_separation_J_per_m2": 0.83, "shortest_distance_across_A": 2.03, "interface_dipole_eV": -0.32, "alignment": "staggered (type II), with the lower conduction edge in Ga₂O₃ and the higher valence edge in MgGeAs₂"}, "standard_errors": {}, "definitions": {"valence_offset_eV": "The film's valence edge less the substrate's.", "conduction_offset_eV": "The film's conduction edge less the substrate's.", "work_of_separation_J_per_m2": "The energy to part the interface into two relaxed slabs, with the film still strained.", "shortest_distance_across_A": "The shortest distance between an atom of the substrate and one of the film.", "interface_dipole_eV": "How far joining raises the film's levels against the substrate's, from where a common vacuum level puts them."}, "search": ["the learned potential PET-MAD, with D3's dispersion, relaxed 32 placings, and has a work of separation of 0.83 J/m² for this one", "Ga₂O₃ ends, before relaxing and in one cell of its face, in GaO₂, Ga at 1.0 Å, O₂ at 2.1 Å", "MgGeAs₂ ends, before relaxing and in one cell of its face, in As, MgGe at 1.4 Å, As₂ at 2.8 Å (the cut goes through a plane of As₂, and leaves it partly filled, with As)"], "other_endings": [], "bonding": "shortest distance across 2.03 Å (Mg–O, the film's atom first); contacts within 1.17 times their covalent radii and 0.7 Å of both atoms' shortest: Mg–O 2.8 per nm² at 2.03 Å, As–Ga 2.8 per nm² at 2.51 Å", "structure": {"cell_A": [[0.0, 5.807, 0.0], [-6.079, 0.0, 0.0], [0.0, 0.0, 60.48]], "symbols": "O O Ga Ga O O Ga Ga O O O O Ga Ga O O Ga Ga O O O O Ga Ga O O Ga Ga O O O O Ga Ga O O Ga Ga O O O O Ga Ga O O Ga Ga O O O O Ga Ga O O Ga Ga O O O O Ga Ga O O Ga Ga O O O O Ga Ga O O Ga Ga O O As Mg Ge As As Mg Ge As As Mg Ge As As Mg Ge As As Mg Ge As As Mg Ge As As Mg Ge As As Mg Ge As", "substrate_atoms": 80, "positions_from_the_learned_potential_A": [[-1.52, 1.22, 7.53], [-1.52, 4.52, 7.55], [-3.04, 5.78, 7.81], [-1.52, 2.87, 8.41], [-3.04, 2.85, 9.47], [-3.04, 5.8, 9.7], [-1.52, 5.77, 10.72], [-0.0, 2.96, 11.42], [-1.52, 4.15, 11.56], [-1.52, 1.57, 11.63], [-3.04, 2.75, 13.45], [-0.0, 0.14, 13.53], [-1.52, 1.35, 13.61], [-3.04, 4.34, 14.42], [-1.52, 4.3, 15.46], [-1.52, 1.48, 15.54], [-3.04, 1.44, 16.58], [-1.52, 4.43, 17.39], [-3.04, 5.64, 17.47], [-3.04, 3.03, 17.56], [-1.52, 4.21, 19.39], [-1.52, 1.6, 19.48], [-3.04, 2.81, 19.56], [-1.52, 5.8, 20.36], [-3.04, 5.76, 21.4], [-3.04, 2.94, 21.49], [-1.52, 2.9, 22.52], [-0.0, 0.08, 23.33], [-1.52, 1.29, 23.41], [-1.52, 4.49, 23.5], [-3.03, 5.66, 25.32], [-0.01, 3.08, 25.46], [-1.53, 4.28, 25.49], [-3.01, 1.45, 26.26], [-1.54, 1.4, 27.38], [-1.54, 4.42, 27.46], [-3.05, 4.32, 28.49], [-1.5, 1.48, 29.34], [-3.13, 2.67, 29.35], [-3.05, 0.0, 29.68], [-4.56, 1.22, 7.53], [-4.56, 4.52, 7.55], [-0.0, 5.78, 7.81], [-4.56, 2.87, 8.41], [-0.0, 2.85, 9.47], [-0.0, 5.8, 9.7], [-4.56, 5.77, 10.72], [-3.04, 2.96, 11.42], [-4.56, 4.15, 11.56], [-4.56, 1.57, 11.63], [-6.08, 2.75, 13.45], [-3.04, 0.14, 13.53], [-4.56, 1.35, 13.61], [-6.08, 4.34, 14.42], [-4.56, 4.3, 15.46], [-4.56, 1.48, 15.54], [-6.08, 1.44, 16.58], [-4.56, 4.43, 17.39], [-6.08, 5.64, 17.47], [-6.08, 3.03, 17.56], [-4.56, 4.21, 19.39], [-4.56, 1.6, 19.48], [-6.08, 2.81, 19.56], [-4.56, 5.8, 20.36], [-6.08, 5.76, 21.4], [-6.08, 2.94, 21.49], [-4.56, 2.9, 22.52], [-3.04, 0.08, 23.33], [-4.56, 1.29, 23.41], [-4.56, 4.49, 23.5], [-0.02, 5.67, 25.34], [-3.03, 3.07, 25.43], [-4.56, 4.27, 25.48], [-0.04, 1.45, 26.29], [-4.55, 1.38, 27.26], [-4.53, 4.44, 27.42], [-6.06, 4.45, 28.42], [-4.62, 1.5, 29.12], [-6.03, 2.81, 29.25], [-6.02, 0.21, 29.43], [-5.0, 1.27, 52.95], [-2.97, 2.01, 51.57], [-5.4, 5.67, 51.22], [-1.23, 0.76, 50.07], [-4.15, 3.92, 50.11], [-5.75, 2.39, 48.68], [-2.69, 5.24, 48.64], [-1.34, 3.81, 47.27], [-4.06, 0.9, 47.27], [-5.74, 5.26, 45.9], [-2.7, 2.36, 45.88], [-4.22, 3.68, 44.5], [-1.18, 1.03, 44.5], [-2.7, 5.26, 43.1], [-5.74, 2.36, 43.12], [-4.38, 0.9, 41.73], [-1.02, 3.81, 41.73], [-2.7, 2.36, 40.36], [-5.74, 5.26, 40.33], [-1.18, 0.78, 38.95], [-4.22, 3.94, 38.95], [-5.74, 2.36, 37.55], [-2.7, 5.26, 37.58], [-1.27, 3.86, 36.17], [-4.08, 0.9, 36.19], [-5.68, 5.26, 34.65], [-2.69, 2.4, 34.88], [-4.21, 3.55, 33.38], [-1.48, 0.87, 33.39], [-3.16, 5.39, 31.64], [-5.16, 1.58, 32.36], [-1.12, 2.52, 31.6]], "relaxed_positions_A": [[-1.52, 1.22, 7.53], [-1.52, 4.52, 7.55], [-3.04, 5.78, 7.81], [-1.52, 2.87, 8.41], [-3.04, 2.85, 9.47], [-3.04, 5.8, 9.7], [-1.52, 5.77, 10.72], [-0.0, 2.96, 11.42], [-1.52, 4.15, 11.56], [-1.52, 1.57, 11.63], [-3.04, 2.75, 13.45], [0.0, 0.14, 13.53], [-1.52, 1.35, 13.61], [-3.04, 4.34, 14.42], [-1.52, 4.3, 15.46], [-1.52, 1.48, 15.54], [-3.04, 1.44, 16.58], [-1.52, 4.43, 17.39], [-3.04, 5.64, 17.47], [-3.04, 3.03, 17.56], [-1.52, 4.21, 19.39], [-1.52, 1.6, 19.48], [-3.04, 2.81, 19.56], [-1.52, 5.8, 20.36], [-3.04, 5.76, 21.4], [-3.04, 2.94, 21.49], [-1.52, 2.9, 22.52], [0.0, 0.08, 23.33], [-1.52, 1.29, 23.41], [-1.52, 4.49, 23.5], [-3.02, 5.66, 25.31], [-0.01, 3.07, 25.45], [-1.52, 4.28, 25.5], [-3.01, 1.45, 26.27], [-1.54, 1.39, 27.38], [-1.55, 4.41, 27.45], [-3.06, 4.32, 28.48], [-1.46, 1.51, 29.36], [-3.11, 2.66, 29.31], [-3.1, -0.01, 29.68], [-4.56, 1.22, 7.53], [-4.56, 4.52, 7.55], [-0.0, 5.78, 7.81], [-4.56, 2.87, 8.41], [-0.0, 2.85, 9.47], [-0.0, 5.8, 9.7], [-4.56, 5.77, 10.72], [-3.04, 2.96, 11.42], [-4.56, 4.15, 11.56], [-4.56, 1.57, 11.63], [-6.08, 2.75, 13.45], [-3.04, 0.14, 13.53], [-4.56, 1.35, 13.61], [-6.08, 4.34, 14.42], [-4.56, 4.3, 15.46], [-4.56, 1.48, 15.54], [-6.08, 1.44, 16.58], [-4.56, 4.43, 17.39], [-6.08, 5.64, 17.47], [-6.08, 3.03, 17.56], [-4.56, 4.21, 19.39], [-4.56, 1.6, 19.48], [-6.08, 2.81, 19.56], [-4.56, 5.8, 20.36], [-6.08, 5.76, 21.4], [-6.08, 2.94, 21.49], [-4.56, 2.9, 22.52], [-3.04, 0.08, 23.33], [-4.56, 1.29, 23.41], [-4.56, 4.49, 23.5], [-0.01, 5.67, 25.33], [-3.03, 3.06, 25.41], [-4.55, 4.26, 25.49], [-0.03, 1.45, 26.31], [-4.54, 1.37, 27.25], [-4.53, 4.44, 27.4], [-6.06, 4.43, 28.42], [-4.59, 1.46, 29.13], [-5.99, 2.78, 29.2], [-6.03, 0.19, 29.4], [-5.03, 1.36, 53.0], [-2.99, 2.1, 51.62], [-5.43, 5.76, 51.28], [-1.26, 0.85, 50.12], [-4.17, 4.01, 50.16], [-5.78, 2.47, 48.74], [-2.72, 5.33, 48.69], [-1.37, 3.9, 47.32], [-4.08, 0.99, 47.33], [-5.77, 5.35, 45.95], [-2.73, 2.45, 45.93], [-4.25, 3.77, 44.55], [-1.21, 1.12, 44.55], [-2.73, 5.35, 43.15], [-5.77, 2.45, 43.18], [-4.41, 0.99, 41.78], [-1.04, 3.9, 41.78], [-2.73, 2.45, 40.41], [-5.77, 5.35, 40.38], [-1.21, 0.86, 39.01], [-4.25, 4.03, 39.01], [-5.77, 2.45, 37.61], [-2.73, 5.35, 37.63], [-1.31, 3.94, 36.22], [-4.11, 0.99, 36.24], [-5.7, 5.32, 34.73], [-2.72, 2.47, 34.91], [-4.27, 3.6, 33.42], [-1.51, 0.92, 33.41], [-3.17, 5.39, 31.67], [-5.16, 1.62, 32.35], [-1.18, 2.53, 31.63]], "largest_force_eV_per_A": 0.052}, "notes_on_the_results": {"warnings": ["MgGeAs₂'s bare levels, and so the dipole, are those of its partly filled plane, and may be far from a real surface's. So may the line-up, where the crystals hardly bond.", "The joined cell has rearranged, moving an atom of As in MgGeAs₂ by 1.7 Å, and another search could end elsewhere.", "The crystals have begun to react or mix, and the values include that. These atoms have lost at least half of their shortest bonds to their own crystal, and are bonded to the other: 1 As of MgGeAs₂ (from Mg to Ga).", "Alone, the slab of MgGeAs₂ has rearranged, moving an atom of As by 2.2 Å. Its bare levels are that slab's, and the work is measured against it."]}, "run_times": ["structure search with the learned potential PET-MAD and D3 (112 atoms): 240 s on 16 vCPUs (AMD EPYC).", "r²SCAN+rVV10 potentials and edges of a bulk crystal in our DFT code, 2 runs (8 to 10 atoms): 6 s each on 16 vCPUs (AMD EPYC).", "HSE06 band edges of a bulk crystal in our DFT code, 2 runs (8 to 10 atoms): 10 to 21 s each on 16 vCPUs (AMD EPYC).", "r²SCAN+rVV10 relaxation of a slab in our DFT code, 3 runs (32 to 112 atoms): 39 to 613 s each on 16 vCPUs (AMD EPYC, Intel Xeon).", "r²SCAN+rVV10 single point of a slab in our DFT code, 3 runs (32 to 112 atoms): 18 to 113 s each on 16 vCPUs (AMD EPYC)."]}